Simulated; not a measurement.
{"formula": "CaEu2MoO6", "space_group": "P2_1/c", "property": "plasma frequency and Fermi velocity", "method": {"name": "r²SCAN", "program": "The DFT code and BoltzTraP2 26.3.1", "known_error": "In our tests on 28 metals, its plasma frequencies missed the measured ones by 13% in the median and were mostly too high, most of all in the magnets Fe and FeSn, at 1.7 and 2.6 times the measured."}, "notes": ["BoltzTraP2 interpolated the bands from 586 irreducible k-points. The sums over the Fermi surface are at 300 K, without spin–orbit coupling. The plasma frequency is Drude's, unscreened. All electrons are taken to have one mean free path λ, which isn't calculated. Correlations that make electrons heavier are left out.", "r²SCAN puts europium's filled 4f states too high, so the real crystal may be a semiconductor, with no Fermi surface.", "These are the figures of the magnetic order that is given, and can change much with that order.", "The remaining notes are on the crystal's structure and ground state.", "r²SCAN can make the volume of a compound of divalent Eu 5% too small.", "r²SCAN can give a metal moments that are too large, or that the real one lacks, and can choose the wrong order."], "caution": "The crystal's structure or ground state is in some doubt; see the notes after the results.", "values": {"plasma_frequency_eV": 0.4, "rms_fermi_velocity_1e5_m_per_s": 0.56, "resistivity_times_mean_free_path_1e-16_ohm_m2": 219, "lowest_plasma_frequency_eV": 0.31, "highest_plasma_frequency_eV": 0.52, "resistivity_times_mean_free_path_along_best_axis_1e-16_ohm_m2": 133, "resistivity_times_mean_free_path_along_worst_axis_1e-16_ohm_m2": 367, "spin_polarisation_of_current_percent": 100}, "structure": {"cell": {"a": 5.641, "b": 5.881, "c": 9.859, "beta": 124.76}, "sites": [["Ca", "2a", 0, 0, 0], ["Eu", "4e", 0.2652, 0.0589, 0.7487], ["Mo", "2d", 0.5, 0, 0.5], ["O", "4e", 0.1652, 0.0401, 0.2714], ["O", "4e", 0.2681, 0.6804, 0.0497], ["O", "4e", 0.3878, 0.2235, 0.0622]], "relaxed_in": "r²SCAN", "starting_structure": "a guess, made by putting other elements into another crystal's structure, and relaxing or resizing it with learned potentials"}, "ground_state": {"method": "r²SCAN", "program": "dft", "energy_above_hull_meV_per_atom": 0, "magnetic_order": "ferromagnetic"}, "notes_on_the_results": {"notes": ["The plasma frequency is 0.52 eV along b, 0.34 at 4° from c and 0.31 at 4° from the normal to the bc plane, with a root mean square of 0.40.", "The resistivity times λ is 133 × 10⁻¹⁶ Ω m² along b, 286 along c and 367 normal to the bc plane, with a harmonic mean of 219.", "The mean plasma frequency is 0.40 eV for the majority spin and 0.00 eV for the minority spin, which add in squares. In these sums the two spins have 0.26 and 0.00 states per eV and atom. With one relaxation time, the current's spin polarisation is 100%, in favour of the majority spin.", "The remaining notes are on the crystal's structure and ground state.", "r²SCAN puts europium's filled 4f states too high, which often closes a gap, and then makes its magnetic order unreliable. In that functional the crystal's electrons nearly fill whole bands, so the real one may well be a semiconductor."]}, "run_times": {"this_property": ["r²SCAN single point with band energies, 6 runs (20 atoms, 360 k-points, spin-polarised): from 37 s (bands at 293 k-points) to 3.0 min (bands at 320 k-points) on 16 vCPUs, summing to 9.1 min.", "BoltzTraP2, band interpolation and Boltzmann transport, 3 runs (20 atoms, 32 bands): from 7 s (586 irreducible k-points) to 9 s (226 irreducible k-points) on 4 vCPUs (AMD EPYC), summing to 24 s.", "Together these used 2.4 vCPU-hours."]}}